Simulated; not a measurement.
{"series": "The wires of ZrN (rock salt) along [110]", "what_changes": "the diameter, and with it the cross-section's shape and any surplus element", "about": "These values are gathered from the members' own records, and the series may have further members that aren't given here. A pair of members is compared in the methods that have both. The methods disagree on it if two put it in opposite orders, each by more than any stated margin, and it's otherwise too close to tell if one is within that margin. Signs are counted likewise. A percentage is null where the mean size is within the margin. Agreement between methods doesn't show that they're right.", "quantities": [{"quantity": "the ballistic conductance per area along [110], in 1/(fΩ m²)", "methods_and_checks": ["Plane-wave DFT in VASP, for perfect, free-standing cuts through the crystal, relaxed in r²SCAN in their shortest repeat, and scaled to each other method's lattice. Sizes are nominal. The ballistic conductance counts the open channels at 300 K, and isn't a resistivity. It hasn't been checked against measurements."], "members": [{"member": "0.43 nm, of Zr2N2", "note": "It has moments in r²SCAN, unlike the bulk in these runs. r²SCAN tends to overestimate a metal's moments, so they may be too large or spurious. In r²SCAN, PBEsol and RPBE it has a gap, so only thermal carriers conduct, and their number is very unsure, as these functionals usually underestimate gaps. The work function is then counted from within that gap.", "r²SCAN": 0.0, "PBEsol": 0.0253, "RPBE": 0.0017}, {"member": "0.61 nm, of Zr4N4", "note": "It has moments in r²SCAN, unlike the bulk in these runs. r²SCAN tends to overestimate a metal's moments, so they may be too large or spurious. In r²SCAN the conductance changes by over half within 0.1 eV of the chemical potential, so a small error in the levels would move it much. In PBEsol and RPBE it has a gap, so only thermal carriers conduct, and their number is very unsure, as these functionals usually underestimate gaps. The work function is then counted from within that gap.", "r²SCAN": 0.317, "PBEsol": 0.0382, "RPBE": 0.0993}, {"member": "0.81 nm, of Zr7N7", "note": "It has moments in r²SCAN, unlike the bulk in these runs. r²SCAN tends to overestimate a metal's moments, so they may be too large or spurious. In r²SCAN a start from larger moments didn't settle or gave no result. In PBEsol two starts ended in different states of the spins. ", "r²SCAN": 0.287, "PBEsol": 0.507, "RPBE": 0.396}, {"member": "1.07 nm, of Zr12N12", "note": "It has moments in r²SCAN, unlike the bulk in these runs. r²SCAN tends to overestimate a metal's moments, so they may be too large or spurious. In PBEsol two starts ended in different states of the spins. ", "r²SCAN": 0.432, "PBEsol": 0.521, "RPBE": 0.462}], "agreement": {"margin": 0.03, "all methods": {"on_each_member's_sign": {"agree": 3, "disagree": 0, "too_close_to_tell": 1}, "on_each_pair's_order": {"agree": 3, "disagree": 0, "too_close_to_tell": 3}}, "PBEsol against r²SCAN": {"on_each_member's_sign": {"agree": 3, "disagree": 0, "too_close_to_tell": 1}, "on_each_pair's_order": {"agree": 3, "disagree": 0, "too_close_to_tell": 3}, "mean_difference": 0.0139, "mean_absolute_difference_as_percent_of_the_mean_size": 59.2, "mean_absolute_difference_in_changes_between_members_as_percent_of_their_mean_size": 117.7}, "RPBE against r²SCAN": {"on_each_member's_sign": {"agree": 3, "disagree": 0, "too_close_to_tell": 1}, "on_each_pair's_order": {"agree": 5, "disagree": 0, "too_close_to_tell": 1}, "mean_difference": -0.0192, "mean_absolute_difference_as_percent_of_the_mean_size": 34.6, "mean_absolute_difference_in_changes_between_members_as_percent_of_their_mean_size": 76.0}}}, {"quantity": "the excess energy over the bulk and any surplus element, for the nominal surface, in J/m²", "methods_and_checks": ["Plane-wave DFT in VASP, for perfect, free-standing cuts through the crystal, relaxed in r²SCAN in their shortest repeat, and scaled to each other method's lattice. Sizes are nominal. The ballistic conductance counts the open channels at 300 K, and isn't a resistivity. It hasn't been checked against measurements."], "members": [{"member": "0.43 nm, of Zr2N2", "note": "It has moments in r²SCAN, unlike the bulk in these runs. r²SCAN tends to overestimate a metal's moments, so they may be too large or spurious. In r²SCAN, PBEsol and RPBE it has a gap, so only thermal carriers conduct, and their number is very unsure, as these functionals usually underestimate gaps. The work function is then counted from within that gap.", "r²SCAN": 2.41, "PBEsol": 2.67, "RPBE": 2.02}, {"member": "0.61 nm, of Zr4N4", "note": "It has moments in r²SCAN, unlike the bulk in these runs. r²SCAN tends to overestimate a metal's moments, so they may be too large or spurious. In r²SCAN the conductance changes by over half within 0.1 eV of the chemical potential, so a small error in the levels would move it much. In PBEsol and RPBE it has a gap, so only thermal carriers conduct, and their number is very unsure, as these functionals usually underestimate gaps. The work function is then counted from within that gap.", "r²SCAN": 2.44, "PBEsol": 2.63, "RPBE": 2.02}, {"member": "0.81 nm, of Zr7N7", "note": "It has moments in r²SCAN, unlike the bulk in these runs. r²SCAN tends to overestimate a metal's moments, so they may be too large or spurious. In r²SCAN a start from larger moments didn't settle or gave no result. In PBEsol two starts ended in different states of the spins. ", "r²SCAN": 2.47, "PBEsol": 2.69, "RPBE": 2.07}, {"member": "1.07 nm, of Zr12N12", "note": "It has moments in r²SCAN, unlike the bulk in these runs. r²SCAN tends to overestimate a metal's moments, so they may be too large or spurious. In PBEsol two starts ended in different states of the spins. ", "r²SCAN": 2.42, "PBEsol": 2.66, "RPBE": 2.02}], "agreement": {"margin": 0.03, "all methods": {"on_each_member's_sign": {"agree": 4, "disagree": 0}, "on_each_pair's_order": {"agree": 0, "disagree": 0, "too_close_to_tell": 6}}, "PBEsol against r²SCAN": {"on_each_member's_sign": {"agree": 4, "disagree": 0}, "on_each_pair's_order": {"agree": 0, "disagree": 0, "too_close_to_tell": 6}, "mean_difference": 0.227, "mean_absolute_difference_as_percent_of_the_mean_size": 9.3, "mean_absolute_difference_in_changes_between_members_as_percent_of_their_mean_size": 115.0}, "RPBE against r²SCAN": {"on_each_member's_sign": {"agree": 4, "disagree": 0}, "on_each_pair's_order": {"agree": 2, "disagree": 0, "too_close_to_tell": 4}, "mean_difference": -0.403, "mean_absolute_difference_as_percent_of_the_mean_size": 16.5, "mean_absolute_difference_in_changes_between_members_as_percent_of_their_mean_size": 45.0}}}]}